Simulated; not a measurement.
{"material": "Fm-3m VN(100) on Fm-3m SnF₃(100)", "family": "metals on semiconductors and insulators", "design": {"substrate": "SnF3", "film": "VN", "fit": 1}, "method": "One abrupt interface between two stoichiometric slabs in vacuum, at 0 K, with the film strained to the substrate. Indices are on the axes of each space group's standard setting. Each crystal was relaxed beforehand in r²SCAN+rVV10 in VASP. The learned potential PET-MAD ranked its faces and endings, and with D3 chose the arrangement, and but for magnetic metals and some other magnets set the film's thinning and inner displacements and each slab's far face, which DFT holds as they are. r²SCAN+rVV10 in our DFT code (PAW, 480 eV, dipole correction) relaxed up to 6 Å on each side of the interface, and the same atoms of each slab alone, for up to three pairs of endings. The values are those of the pair with the highest work of separation less the cost of its two cuts, which is the potential's less what the bare slabs gain in DFT. Band edges are those of the unstrained bulk crystals in HSE06, plus any spin–orbit shift from r²SCAN in VASP, lined up by the atoms' potentials in each slab's middle, and followed to the interface along any field there.", "check_against_measurements": {"summary": "The barriers were compared with published measurements on 249 pairs, whatever face was measured and with a pair's two barriers related by its measured gap, and were 0.45 eV off for electrons and 0.53 for holes (root mean square), with the largest misses on wide gaps. Their differences between two substrates under one metal beat predicting none, though for electrons only narrowly without the gaps of over 5 eV, but those between two metals on one substrate didn't: they were 0.44 eV off against 0.38, though 70% of those measured at 0.2 eV or more had the right sign. The works were compared with those of 62 pairs, mostly from liquid drops on ceramics or glass and then raised by 28% (the median by which the solid metals' calculated surface energies exceed their liquids' measured surface tensions), and were 0.76 J/m² too high on average, most of all on nitrides, SiC and diamond, and their differences were worse than predicting none (1.04 against 0.54 J/m²). The dipole is unchecked. Where two metals' barriers were calculated to differ by 0.65 eV or more, the measured difference was typically a third of that, so a ranking of metals is the calculation's, and may not hold in real contacts. The 25 electron barriers that were calculated at 0.6 eV or less, with 1.5 eV or more for holes, were 0.5 eV too low on average. About a fifth of the library was added after this comparison: most of its magnets, ordered alloys and semimetals, every crystal of over 24 atoms, and those with Pr, Nd or a noble gas. Eleven electron barriers with those metals, seven of them Cr's, were then 0.77 eV off, or 0.43 without Cr on BN, which was 2.2 eV too low. Three more were stopped unfinished.", "properties": {"electron barrier": {"bar": "missed, with an error in a change of substrate of 0.63 eV, against a bar of 0.40 and 1.31 for predicting no change", "least_change_taken_as_resolved": "0.65 eV"}, "hole barrier": {"bar": "missed, with an error in a change of substrate of 0.80 eV, against a bar of 0.40 and 1.71 for predicting no change", "least_change_taken_as_resolved": "0.8 eV"}}, "failed": {"a barrier's change between two metals on one substrate": "an error of 0.44 eV, against a bar of 0.40 and 0.38 for predicting no change", "work of separation": "an error in a change of 1.04 J/m², against a bar of 0.45 and 0.54 for predicting no change"}}, "known_limit": "Against measurements of liquid metals on crystals with a gap, this method's works of separation did worse than predicting no change. They are those of ideal, clean faces, and can be many times the measured ones, above all on diamond, SiC and nitrides. Our DFT code often warns that a k-mesh, which is shifted off Γ, lacks the crystal's symmetry. For 107 bulk crystals with that warning, the HSE06 gaps were within 0.1 eV of VASP's. Its effect on the slabs is untested.", "warnings": ["VN is taken to have no magnetic order, and so has no spin here, whether or not r²SCAN would give it a moment.", "Nothing tests how far the two crystals would react in time, or whether this interface could be grown. Other faces, endings or oxygen contents can give very different values."], "caution": "Some of these results are doubtful; see the notes after them.", "substrate": {"formula": "SnF3", "space_group": "Fm-3m", "lattice_lengths_A": [8.683, 8.683, 8.683], "face": "(100)", "cells_in_the_ending": 1, "outer_planes_before_relaxing": "F, Sn₂F₄ at 2.0 Å", "on_the_relaxed_bare_face": "each element's outermost atom lies at a depth of 0.0 Å for F and 1.7 Å for Sn", "hse06_gap_eV": 3.97, "r2scan_rvv10_gap_without_spin_orbit_coupling_eV": 3.2, "spin_orbit_coupling_included": true, "bare_ionisation_energy_eV": 8.03, "bare_electron_affinity_eV": 4.05}, "film": {"formula": "VN", "space_group": "Fm-3m", "lattice_lengths_A": [4.099, 4.099, 4.099], "face": "(100)", "cells_in_the_ending": 1, "outer_planes_before_relaxing": "VN, VN at 2.0 Å", "on_the_relaxed_bare_face": "each element's outermost atom lies at a depth of 0.0 Å for N and 0.3 Å for V", "note": "The lattice lengths are the unstrained crystal's, and the bare levels the strained film's.", "bare_work_function_eV": 3.76}, "fit": "9 cells of VN(100) on 2 of SnF₃(100), with [01-1] along [001], in 75.4 Å² and 188 atoms; the film is strained by −0.2% and −0.2% in the plane and +0.3% along its normal", "values": {"electron_barrier_eV": 0.49, "hole_barrier_eV": 3.48, "work_of_separation_J_per_m2": 0.65, "shortest_distance_across_A": 2.1, "interface_dipole_eV": -0.78}, "standard_errors": {}, "definitions": {"electron_barrier_eV": "The substrate's conduction edge less the Fermi level.", "hole_barrier_eV": "The Fermi level less the substrate's valence edge.", "work_of_separation_J_per_m2": "The energy to part the interface into two relaxed slabs, with the film still strained.", "shortest_distance_across_A": "The shortest distance between an atom of the substrate and one of the film.", "interface_dipole_eV": "How far joining raises the film's levels against the substrate's, from where a common vacuum level puts them."}, "search": ["the learned potential PET-MAD, with D3's dispersion, relaxed 32 placings, and has a work of separation of 0.70 J/m² for this one", "SnF₃ ends, before relaxing and in one cell of its face, in F, Sn₂F₄ at 2.0 Å", "VN ends, before relaxing and in one cell of its face, in VN, VN at 2.0 Å"], "other_endings": [], "bonding": "shortest distance across 2.10 Å (V–F, the film's atom first); contacts within 1.17 times their covalent radii and 0.7 Å of both atoms' shortest: V–F 5.3 per nm² at 2.10–2.21 Å, N–Sn 1.3 per nm² at 2.37 Å", "structure": {"cell_A": [[6.14, 6.14, 0.0], [-6.14, 6.14, 0.0], [0.0, 0.0, 46.08]], "symbols": "F Sn Sn F F F F F F Sn Sn F F F F F F Sn Sn F F F F F F Sn Sn F F F F F F Sn Sn F F F F F F Sn Sn F F F F F F Sn Sn F F F F F F Sn Sn F F F F F F Sn Sn F F F F F F Sn Sn F F F F F V N V N V N V N V N V N V N V N V N V N V N V N V N V N V N V N V N V N V N V N V N V N V N V N V N V N V N V N V N V N V N V N V N V N V N V N V N V N V N V N V N V N V N V N V N V N V N V N V N V N V N V N V N V N", "substrate_atoms": 80, "positions_from_the_learned_potential_A": [[-0.05, 6.34, 6.93], [-0.01, 11.93, 8.76], [-3.06, 8.77, 8.61], [-1.42, 7.16, 9.26], [1.42, 4.4, 8.55], [-1.43, 10.53, 8.58], [-4.74, 7.17, 9.22], [0.01, 5.29, 10.68], [-3.07, 9.19, 10.75], [3.07, 3.07, 12.78], [-0.0, 6.14, 12.78], [1.67, 4.47, 12.78], [-1.67, 7.81, 12.78], [-4.47, 7.81, 12.78], [4.47, 4.47, 12.78], [3.07, 3.07, 14.76], [-0.0, 6.14, 15.14], [0.0, 0.0, 17.12], [3.07, 3.07, 17.12], [-1.4, 7.54, 17.12], [1.4, 4.74, 17.12], [4.74, 4.74, 17.12], [-4.74, 7.54, 17.12], [0.0, 0.0, 19.11], [3.07, 3.07, 19.48], [3.07, 3.07, 21.46], [0.0, 0.0, 21.46], [1.67, 4.47, 21.46], [-1.67, 7.81, 21.46], [1.67, 1.67, 21.46], [4.47, 4.47, 21.46], [-3.08, 9.19, 23.49], [0.34, 1.23, 23.86], [-0.24, 0.29, 25.46], [3.08, 4.06, 25.39], [-1.02, 7.32, 26.76], [1.65, 5.38, 24.4], [4.47, 5.39, 24.37], [0.99, 1.21, 26.72], [5.03, 5.25, 26.83], [-0.05, 0.2, 6.93], [-0.01, 5.79, 8.76], [3.08, 8.77, 8.61], [4.72, 7.16, 9.26], [1.42, 10.54, 8.55], [-1.43, 4.39, 8.58], [1.4, 7.17, 9.22], [0.01, 11.43, 10.68], [3.07, 9.19, 10.75], [3.07, 9.21, 12.78], [6.14, 6.14, 12.78], [-4.47, 4.47, 12.78], [4.47, 7.81, 12.78], [1.67, 7.81, 12.78], [-1.67, 4.47, 12.78], [3.07, 9.21, 14.76], [6.14, 6.14, 15.14], [0.0, 6.14, 17.12], [3.07, 9.21, 17.12], [4.74, 7.54, 17.12], [1.4, 10.88, 17.12], [-1.4, 4.74, 17.12], [1.4, 7.54, 17.12], [0.0, 6.14, 19.11], [3.07, 9.21, 19.48], [-3.07, 3.07, 21.46], [0.0, 6.14, 21.46], [-4.47, 4.47, 21.46], [-1.67, 1.67, 21.46], [1.67, 7.81, 21.46], [-1.67, 4.47, 21.46], [-3.07, 3.07, 23.48], [-0.39, 7.32, 23.91], [0.22, 6.41, 25.51], [-3.08, 3.5, 25.71], [-1.66, 1.68, 25.78], [1.05, 11.1, 25.15], [-1.04, 4.91, 25.24], [1.6, 7.83, 25.81], [1.17, 5.26, 26.87], [-3.05, 3.13, 38.9], [-3.04, 5.18, 39.15], [1.05, 9.26, 37.1], [-3.04, 3.12, 36.99], [-3.04, 3.13, 34.95], [1.05, 9.27, 34.95], [0.95, 9.42, 33.02], [-3.11, 3.23, 32.86], [-3.07, 3.19, 30.73], [1.0, 9.33, 30.87], [1.1, 9.38, 28.99], [-3.06, 3.2, 28.59], [-1.0, 5.18, 38.9], [-1.0, 7.22, 39.15], [-3.04, 5.17, 37.1], [-0.99, 5.17, 36.99], [-1.0, 5.17, 34.95], [-3.04, 5.17, 34.95], [-3.17, 5.29, 33.03], [-1.08, 5.19, 32.9], [-1.11, 5.24, 30.75], [-3.13, 5.25, 30.87], [-3.03, 5.17, 28.95], [-1.01, 5.24, 28.74], [1.05, 7.22, 38.9], [1.05, 9.27, 39.15], [-0.99, 7.22, 37.1], [1.05, 7.22, 36.99], [1.05, 7.22, 34.95], [-1.0, 7.22, 34.95], [-0.89, 7.21, 33.02], [1.12, 7.35, 32.9], [1.15, 7.2, 30.79], [-0.94, 7.24, 30.88], [-1.15, 7.32, 28.88], [1.05, 7.32, 28.82], [-1.0, 1.08, 38.9], [-1.0, 3.13, 39.15], [3.1, 7.22, 37.1], [-0.99, 1.08, 36.99], [-1.0, 1.08, 34.95], [3.1, 7.22, 34.95], [3.23, 7.4, 33.04], [-0.95, 1.08, 32.89], [-0.9, 1.02, 30.75], [3.15, 7.27, 30.92], [3.08, 7.39, 29.0], [-1.03, 1.19, 28.74], [1.05, 3.13, 38.9], [1.05, 5.18, 39.15], [-0.99, 3.12, 37.1], [1.05, 3.12, 36.99], [1.05, 3.13, 34.95], [-1.0, 3.13, 34.95], [-1.11, 3.11, 33.01], [0.96, 3.25, 32.91], [1.08, 3.31, 30.78], [-1.01, 3.16, 30.88], [-1.1, 3.25, 28.99], [1.02, 3.21, 28.82], [3.09, 5.18, 38.9], [3.1, 7.22, 39.15], [1.05, 5.17, 37.1], [3.1, 5.17, 36.99], [3.1, 5.17, 34.95], [1.05, 5.17, 34.95], [0.91, 5.38, 33.03], [3.07, 5.23, 32.95], [2.98, 5.22, 30.84], [0.96, 5.25, 30.94], [1.18, 5.24, 28.94], [3.12, 5.26, 28.83], [-5.09, 5.18, 38.9], [1.05, 1.08, 39.15], [5.15, 5.17, 37.1], [-5.08, 5.17, 36.99], [-5.09, 5.17, 34.95], [5.14, 5.17, 34.95], [-0.93, 11.23, 32.99], [-5.12, 5.29, 32.86], [-5.22, 5.32, 30.72], [5.07, 5.16, 30.9], [5.2, 5.31, 28.91], [-5.08, 5.22, 28.67], [-3.05, 7.22, 38.9], [3.1, 3.13, 39.15], [1.05, 1.08, 37.1], [-3.04, 7.22, 36.99], [-3.04, 7.22, 34.95], [1.05, 1.08, 34.95], [1.11, 1.24, 33.01], [-3.0, 7.26, 32.88], [-2.96, 7.29, 30.74], [1.09, 1.19, 30.86], [0.97, 1.06, 28.87], [-3.1, 7.28, 28.73], [-1.0, 9.27, 38.9], [5.14, 5.18, 39.15], [3.1, 3.12, 37.1], [-0.99, 9.26, 36.99], [-1.0, 9.27, 34.95], [3.1, 3.13, 34.95], [2.93, 3.09, 33.02], [-1.07, 9.26, 32.9], [-1.09, 9.19, 30.77], [3.06, 3.18, 30.94], [3.07, 3.18, 29.02], [-1.0, 9.33, 28.8]], "relaxed_positions_A": [[-0.05, 6.34, 6.93], [-0.01, 11.93, 8.76], [-3.06, 8.77, 8.61], [-1.42, 7.16, 9.26], [1.42, 4.4, 8.55], [-1.43, 10.53, 8.58], [-4.74, 7.17, 9.22], [0.01, 5.29, 10.68], [-3.07, 9.19, 10.75], [3.07, 3.07, 12.78], [0.0, 6.14, 12.78], [1.67, 4.47, 12.78], [-1.67, 7.81, 12.78], [-4.47, 7.81, 12.78], [4.47, 4.47, 12.78], [3.07, 3.07, 14.76], [0.0, 6.14, 15.14], [0.0, 0.0, 17.12], [3.07, 3.07, 17.12], [-1.4, 7.54, 17.12], [1.4, 4.74, 17.12], [4.74, 4.74, 17.12], [-4.74, 7.54, 17.12], [0.0, 0.0, 19.11], [3.07, 3.07, 19.48], [3.07, 3.07, 21.46], [0.0, 0.0, 21.46], [1.67, 4.47, 21.46], [-1.67, 7.81, 21.46], [1.67, 1.67, 21.46], [4.47, 4.47, 21.46], [-3.07, 9.16, 23.47], [0.22, 1.14, 23.71], [-0.27, 0.23, 25.36], [3.07, 4.01, 25.4], [-0.97, 7.28, 26.6], [1.68, 5.29, 24.31], [4.39, 5.34, 24.32], [1.0, 1.14, 26.56], [5.0, 5.17, 26.73], [-0.05, 0.2, 6.93], [-0.01, 5.79, 8.76], [3.08, 8.77, 8.61], [4.72, 7.16, 9.26], [1.42, 10.54, 8.55], [-1.43, 4.39, 8.58], [1.4, 7.17, 9.22], [0.01, 11.43, 10.68], [3.07, 9.19, 10.75], [3.07, 9.21, 12.78], [6.14, 6.14, 12.78], [-4.47, 4.47, 12.78], [4.47, 7.81, 12.78], [1.67, 7.81, 12.78], [-1.67, 4.47, 12.78], [3.07, 9.21, 14.76], [6.14, 6.14, 15.14], [0.0, 6.14, 17.12], [3.07, 9.21, 17.12], [4.74, 7.54, 17.12], [1.4, 10.88, 17.12], [-1.4, 4.74, 17.12], [1.4, 7.54, 17.12], [0.0, 6.14, 19.11], [3.07, 9.21, 19.48], [-3.07, 3.07, 21.46], [0.0, 6.14, 21.46], [-4.47, 4.47, 21.46], [-1.67, 1.67, 21.46], [1.67, 7.81, 21.46], [-1.67, 4.47, 21.46], [-3.07, 3.05, 23.41], [-0.28, 7.22, 23.73], [0.25, 6.33, 25.37], [-3.09, 3.4, 26.09], [-1.65, 1.6, 25.77], [0.95, 11.05, 25.0], [-0.99, 4.87, 25.08], [1.64, 7.7, 25.74], [1.16, 5.18, 26.75], [-3.07, 3.13, 38.78], [-3.06, 5.18, 39.03], [1.03, 9.27, 36.97], [-3.06, 3.13, 36.86], [-3.06, 3.13, 34.83], [1.03, 9.27, 34.83], [0.89, 9.43, 32.86], [-3.18, 3.17, 32.73], [-3.04, 3.13, 30.59], [1.05, 9.29, 30.75], [0.91, 9.24, 28.85], [-3.07, 3.09, 28.44], [-1.02, 5.18, 38.78], [-1.02, 7.23, 39.03], [-3.06, 5.17, 36.97], [-1.01, 5.17, 36.86], [-1.02, 5.18, 34.83], [-3.06, 5.18, 34.83], [-3.08, 5.16, 32.87], [-1.08, 5.08, 32.74], [-0.97, 5.21, 30.61], [-3.05, 5.17, 30.69], [-3.05, 5.24, 28.79], [-1.05, 5.09, 28.53], [1.03, 7.23, 38.78], [1.03, 9.27, 39.03], [-1.01, 7.22, 36.97], [1.03, 7.22, 36.86], [1.03, 7.22, 34.83], [-1.02, 7.22, 34.83], [-0.89, 7.06, 32.87], [1.1, 7.32, 32.8], [1.02, 7.19, 30.74], [-1.01, 7.24, 30.75], [-1.08, 7.09, 28.78], [1.03, 7.26, 28.67], [-1.02, 1.09, 38.78], [-1.02, 3.13, 39.03], [3.08, 7.22, 36.97], [-1.01, 1.08, 36.86], [-1.02, 1.09, 34.83], [3.07, 7.22, 34.83], [3.21, 7.36, 32.85], [-0.94, 1.03, 32.79], [-1.05, 1.06, 30.68], [3.06, 7.23, 30.79], [3.15, 7.17, 28.88], [-0.98, 1.12, 28.6], [1.03, 3.13, 38.78], [1.03, 5.18, 39.03], [-1.01, 3.13, 36.97], [1.03, 3.13, 36.86], [1.03, 3.13, 34.83], [-1.02, 3.13, 34.83], [-1.2, 3.02, 32.88], [0.92, 3.23, 32.84], [1.06, 3.07, 30.84], [-1.02, 3.13, 30.75], [-0.94, 3.1, 28.85], [1.06, 3.13, 28.76], [3.07, 5.18, 38.78], [3.08, 7.23, 39.03], [1.03, 5.17, 36.97], [3.08, 5.17, 36.86], [3.07, 5.18, 34.83], [1.03, 5.18, 34.83], [0.88, 5.33, 32.85], [3.07, 5.18, 32.85], [3.04, 5.19, 30.82], [1.03, 5.15, 30.8], [0.94, 5.29, 28.83], [3.08, 5.18, 28.76], [-5.11, 5.18, 38.78], [1.03, 1.09, 39.03], [5.13, 5.17, 36.97], [-5.11, 5.17, 36.86], [-5.11, 5.18, 34.83], [5.12, 5.18, 34.83], [-0.88, 11.17, 32.84], [-5.07, 5.28, 32.74], [-5.14, 5.22, 30.6], [5.11, 5.18, 30.79], [5.23, 5.28, 28.82], [-5.05, 5.09, 28.51], [-3.07, 7.23, 38.78], [3.08, 3.13, 39.03], [1.03, 1.08, 36.97], [-3.06, 7.22, 36.86], [-3.06, 7.22, 34.83], [1.03, 1.09, 34.83], [1.16, 1.23, 32.84], [-2.99, 7.17, 32.76], [-3.04, 7.21, 30.64], [1.03, 1.07, 30.74], [1.06, 0.98, 28.76], [-3.07, 7.25, 28.57], [-1.02, 9.27, 38.78], [5.12, 5.18, 39.03], [3.08, 3.13, 36.97], [-1.01, 9.27, 36.86], [-1.02, 9.27, 34.83], [3.07, 3.13, 34.83], [2.92, 3.0, 32.83], [-1.1, 9.17, 32.83], [-0.97, 9.31, 30.82], [3.09, 3.12, 30.81], [3.1, 3.15, 28.93], [-1.05, 9.27, 28.74]], "largest_force_eV_per_A": 0.079}, "notes_on_the_results": {"warnings": ["The joined cell has rearranged, moving an atom of F in SnF₃ by 1.8 Å, and another search could end elsewhere.", "Alone, the slab of SnF₃ has rearranged, moving an atom of F by 1.8 Å. Its bare levels are that slab's, and the work is measured against it."]}, "run_times": ["structure search with the learned potential PET-MAD and D3 (188 atoms): 654 s on 16 vCPUs (AMD EPYC).", "r²SCAN+rVV10 potentials and edges of a bulk crystal in our DFT code (8 atoms): 5 s on 16 vCPUs (AMD EPYC).", "HSE06 band edges of a bulk crystal in our DFT code (8 atoms): 7 s on 16 vCPUs (AMD EPYC).", "r²SCAN+rVV10 relaxation of a slab in our DFT code, 4 runs (80 to 188 atoms): 95 to 1,637 s each on 16 vCPUs (AMD EPYC, Intel Xeon).", "r²SCAN+rVV10 single point of a slab in our DFT code (188 atoms): 235 s on 60 vCPUs (Intel Xeon).", "r²SCAN+rVV10 single point of a slab in our DFT code, 2 runs (80 to 108 atoms): 96 to 172 s each on 16 vCPUs (AMD EPYC, Intel Xeon)."]}